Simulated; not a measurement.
{"reaction": "MoO2Cl2 + SiF2 → MoO2(SiClF2)Cl", "what": "Insertion in the gas: SiF2 inserts into the Mo–Cl bond.", "about": "One reaction of two uncharged molecules in the gas. The first is a precursor for atomic layer or chemical vapour deposition, a fragment of one or the product of its earlier exchanges, and the other a co-reactant, etchant, by-product or radical that it may meet. Such reactions run where doses overlap, and are only analogues of those on a surface. The reaction was listed by rule, so the same pair may react faster in another way, and its molecules may never have been made. Each is taken as a monomer, though some, such as BH3 and many of Al's, dimerise. Formulas show which atoms are joined, and no multiple bonds.", "method": {"program": "PySCF 2.15.1, in Gaussian basis sets with density fitting. Elements beyond Kr have scalar-relativistic core potentials, and lighter ones no relativity.", "search": "The learned potential OrbMol-v2 searched each molecule's shapes, conformers and spins. It sought the path from random guesses with the bonds half made, and by drawing the free molecules together, and followed each saddle down on both sides. Isomers of one complex are taken to interconvert freely.", "structures": "The lowest few forms of each molecule and the lowest path's saddles were relaxed in ωB97X-D3(BJ), in def2-TZVP with def2-SVP on C and H. So were that path's intermediates, and the reactants' complex and the deepest one where the potential binds them by over 34 kJ/mol, in one whole spin. That functional also gave the harmonic vibrations (by finite differences), the dipoles, the Mayer bond orders and the Hirshfeld charges, whose free atoms are spherical, spin-restricted Hartree–Fock ones.", "energies": "Single points on those structures in def2-TZVPD, with no counterpoise correction. ωB97M-V is the main method, and each molecule has the spin that is lowest in it. Open shells are unrestricted, and so is a singlet saddle, pair's complex or molecule with a partly filled d shell, where ωB97X-D3(BJ) finds that lower. Those states were tested for stability only in that functional, from which the others start. The d⁰ molecules of Cr, Ru and Os were tested too, unless a doubt says otherwise, but are taken as open shells only where all four functionals prefer that by 8 kJ/mol or more, since exact exchange favours it. Other singlet molecules are restricted and untested. r²SCAN has no exact exchange, and usually puts barriers too low. Spin–orbit coupling is left out, but for the levels of free O, OH and halogen atoms, which are from separate first-order PBE0 runs in our DFT code.", "CCSD(T)": "On restricted Hartree–Fock orbitals with a frozen core, in def2-TZVPP, plus MP2's change on going to def2-QZVPP. It isn't extrapolated to a complete basis. Transition metals' outer s and p shells, and the d shells of Ga to Br and In to I, are correlated in these valence bases with no counterpoise correction, which overbinds their saddles and complexes (by up to 26 kJ/mol, or 39%, in a few tests in MP2).", "thermal_terms": "Ideal gases at 1 bar, of rigid rotors with unscaled harmonic vibrations, each in one conformer. The entropy of modes under about 100 cm⁻¹ is damped by Grimme's formula. All the methods share these terms.", "rates": "Transition-state theory from the free reactants over each saddle, with Eckart's tunnelling. That is in series with their meeting, as hard spheres 5 Å across, and with the products' parting, by detailed balance with such a meeting (or for a single product, with its falling apart at kT/h). They're forward rates, in the limit of high pressure, with any complex in a steady state. An error of 10 kJ/mol changes one eightfold at 300 °C. The shared entropies' error can be tenfold too, and isn't in the spread."}, "known_errors": ["Against measurements on small molecules, ωB97M-V missed three of our five marks. Its reaction enthalpies are off by 7 kJ/mol on average (8%) in 27 cases with no transition metal, which passed, and by 20 (24%) in 14 with one, which missed. Its 16 rates of abstraction are off threefold on average, which passed. Its 12 other rates are off twentyfold, and their changes between like cases by 106%, which missed. The worst are its only two of transition metals: Ti(NMe2)4 with NH3 is ten million times too slow, for no known reason, and Fe(CO)4 with H2, which changes spin, 20,000 times too fast. Its 20 activation energies are off by 7 kJ/mol (42%), which missed. In that order CCSD(T), which lacks that Ti case, is off by 6%, 16%, elevenfold, eightfold and 21%. Four more cases have no calculated rate. Nearly all the rates are of silanes and germanes, and none is of Mo, W, Ru, Rh or Ir, nor of an exchange between centres, a silylation, an addition to an oxo or a transfer of O.", "In 47 random cases with a rate, most of them small, a separate search from other random starts gave one over ten times higher in 1 (2%), by 300,000 times, and over ten times lower in 2.", "DFT refines only the potential's lowest saddle for a stage, unless that fails. "], "molecules": {"MoO2Cl2": {"spin": "singlet", "reacting_bonds": ["Mo–Cl 2.24 Å, order 1.00"], "charges_e": ["Mo +0.89"], "dipole_D": 1.02, "symmetry_number": 2}, "SiF2": {"spin": "singlet", "dipole_D": 1.09, "symmetry_number": 2}, "MoO2(SiClF2)Cl": {"spin": "singlet", "reacting_bonds": ["Mo–Si 2.54 Å, order 0.90", "Si–Cl 2.03 Å, order 1.22"], "charges_e": ["Mo +0.79", "Si +0.37"], "dipole_D": 1.57, "symmetry_number": 1}}, "the_parted_bond_in_the_product": "Mo–Cl 3.72 Å, order 0.05", "reaction_enthalpy_at_298_K_kJ_mol": {"ωB97M-V": -100.0, "PW6B95-D3(BJ)": -104.2, "PBE0-D3(BJ)": -117.3, "r²SCAN-D4": -115.2, "CCSD(T)": -106.4, "range": "17.3 kJ/mol, 16% of their mean size", "signs": "agree"}, "of_which_zero_point_kJ_mol": 6.5, "reaction_entropy_at_298_K_J_mol_K": -152.9, "ωB97M-V_reaction_free_energy_at_1_bar_kJ_mol": {"100 °C": -42.1, "200 °C": -25.6, "300 °C": -9.1, "400 °C": 7.3}, "paths": [{"whole_spin": "singlet", "tries": 192, "path": "The lowest found. A lower one may exist.", "stages": [{"saddle_between": "the reactants' complex and the product, by descents in DFT", "imaginary_mode_cm-1": "37i", "enthalpy_over_the_free_reactants_at_298_K_kJ_mol": {"ωB97M-V": 5.8, "PW6B95-D3(BJ)": -2.1, "PBE0-D3(BJ)": -6.2, "r²SCAN-D4": -4.5, "CCSD(T)": 2.8, "range": "12.0 kJ/mol, of values near zero", "signs": "differ"}, "of_which_zero_point_kJ_mol": 2.9, "entropy_at_298_K_J_mol_K": -161.8, "parting": ["Mo–Cl 2.26 Å, order 1.00"], "forming": ["Mo–Si 2.97 Å, order 0.39", "Si–Cl 3.44 Å, order 0.00"], "charge_on_the_first_reactants_atoms_e": -0.05, "structure_Å": "Mo 0.00 0.00 0.00; Cl 0.75 2.02 0.69; Cl 0.74 -0.95 -1.91; O 0.63 -1.01 1.15; O -1.66 -0.13 0.15; F -2.29 1.15 -3.16; Si -1.43 1.72 -1.95; F -2.27 3.00 -1.51"}]}], "rates": {"°C": [100, 200, 300, 400], "log10_rate_constant_cm3_per_molecule_and_s": {"ωB97M-V": [-15.8, -15.6, -15.4, -15.2], "PW6B95-D3(BJ)": [-14.7, -14.7, -14.7, -14.6], "PBE0-D3(BJ)": [-14.1, -14.2, -14.3, -14.3], "r²SCAN-D4": [-14.4, -14.4, -14.4, -14.4], "CCSD(T)": [-15.4, -15.2, -15.1, -15.0], "range": [1.7, 1.4, 1.1, 0.9]}, "ωB97M-V_log10_chance_per_collision": [-6.3, -6.1, -6.0, -5.9], "ωB97M-V_limited_at_300_°C_by": "a saddle", "ωB97M-V_tunnelling_factor_at_the_highest_saddle": [1.0, 1.0, 1.0, 1.0]}, "doubts": ["A single product has to lose its energy in collisions, so at a reactor's low pressure the rate can be far lower, or the product may fall apart in another way.", "Some of these results are doubtful; see the notes after them."], "notes_on_the_results": {"doubts": ["In ωB97X-D3(BJ) MoO2(SiClF2)Cl has a singlet form at least 57 kJ/mol lower, in which a new Si–O bond has formed, so it may not last.", "DFT didn't confirm the potential's lowest saddle for a stage of the singlet path, so the one given is from its next, which was up to 39 kJ/mol higher."]}, "run_times": ["search over shapes, conformers and spins, with the learned potential OrbMol-v2, 3 runs (3 to 8 atoms): 10 to 24 s each on 4 vCPUs (AMD EPYC).", "ωB97X-D3(BJ) relaxations and vibrations, and single points in four functionals, in PySCF, 2 runs (5 to 8 atoms): 182 to 1,694 s each on 8 vCPUs (AMD EPYC, Intel Xeon).", "ωB97X-D3(BJ) relaxations and vibrations, and single points in four functionals, in PySCF (3 atoms): 40 s on 4 vCPUs (AMD EPYC).", "search for a reaction's path, with the learned potential OrbMol-v2, 2 runs (8 atoms): 159 to 403 s each on 16 vCPUs (AMD EPYC).", "ωB97X-D3(BJ) saddle search and vibrations, and single points in four functionals, in PySCF (8 atoms): 8,909 s on 8 vCPUs (AMD EPYC).", "CCSD(T) in a triple-zeta basis, and MP2 in that and a quadruple-zeta one, in PySCF, 2 runs (8 atoms): 1,174 to 1,566 s each on 16 vCPUs (AMD EPYC, Intel Xeon).", "CCSD(T) in a triple-zeta basis, and MP2 in that and a quadruple-zeta one, in PySCF (5 atoms): 304 s on 8 vCPUs (AMD EPYC).", "CCSD(T) in a triple-zeta basis, and MP2 in that and a quadruple-zeta one, in PySCF (3 atoms): 43 s on 4 vCPUs (AMD EPYC)."]}